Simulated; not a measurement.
{"formula": "Sr2SiSe4", "space_group": "Pnma", "property": "orbital make-up of the electronic states", "method": {"name": "r²SCAN+rVV10, with Löwdin's projections of the states", "program": "our DFT code", "known_error": "In our tests on 61 crystals, our DFT code and VASP agreed within 0.05 eV on a centre and 1 point on a share nine times in ten, but another choice of orbitals often changes a share by 10 to 60% of itself, and typically moves a centre by 0.1 eV, or by 0.3 for an early metal's d and 0.7 for a metal's p."}, "notes": ["Our DFT code projects the states on free atoms' orbitals, made orthogonal by Löwdin's method, and our own script averages over energy, so counts and shares are approximate.", "A shell's centre is the mean energy of the middle 80% of its filled states, over all its element's atoms, and its marks are the means around their 10% and 90% points. Its count includes its share of the bonds, so a formally empty shell has one too.", "Energies are from the valence-band top, and states are counted down to −17 eV. A shell may have gaps between its marks, so its centre is a mean and needn't be a level. Weight in a distant band can pull a mark far out, and the centre too.", "The shares of the highest filled and the lowest empty state are means over any states that are degenerate with them. Those within 0.3 eV can differ, since a flatter band nearby can outweigh that state.", "The rest of the states lies in shells that aren't named, such as most elements' outer s, or in no orbital, as between the atoms. Most metals' empty p shells aren't projected on, so their neighbours' counts and shares take in part of that weight.", "The empty d shell of Sr is projected on for the shares, and not for the counts.", "The d shell of Sr is wide enough to take in part of the neighbours' states, so its weight in the filled states can be too high.", "These states are calculated without spin–orbit coupling, which would split Se 4p.", "The remaining notes are on the crystal's structure and ground state.", "The gap in r²SCAN+rVV10 is typically 20 to 30% too narrow, by our tests."], "values": {"filled_shells": {"Si 3p": {"electrons_per_atom": 2.3, "centre_eV": null, "lower_mark_eV": null, "upper_mark_eV": -2.9}, "Se 4p": {"electrons_per_atom": 5.0, "centre_eV": -1.49, "lower_mark_eV": -3.9, "upper_mark_eV": -0.4}}, "shares_within_0.3_eV_of_the_valence_band_top_percent": {"Se 4p": 93, "Sr 4d": 5, "the rest": 2}, "shares_within_0.3_eV_of_the_conduction_band_bottom_percent": {"Sr 4d": 42, "Se 4p": 20, "Si 3p": 1, "the rest": 37}, "shares_of_the_highest_filled_state_percent": {"Se 4p": 98, "Sr 4d": 1, "the rest": 1}, "shares_of_the_lowest_empty_state_percent": {"Sr 4d": 46, "Se 4p": 17, "Si 3p": 1, "the rest": 36}}, "structure": {"cell": {"a": 14.373, "b": 9.126, "c": 6.688}, "sites": [["Sr", "4a", 0, 0, 0], ["Sr", "4c", 0.2228, 0.25, 0.463], ["Si", "4c", 0.4043, 0.25, 0.8998], ["Se", "4c", 0.0522, 0.25, 0.726], ["Se", "4c", 0.4117, 0.25, 0.2377], ["Se", "8d", 0.1734, 0.553, 0.2711]], "relaxed_in": "r²SCAN+rVV10", "starting_structure": "a guess, made by putting other elements into another crystal's structure, and relaxing or resizing it with learned potentials"}, "ground_state": {"method": "r²SCAN+rVV10", "program": "our DFT code", "energy_above_hull_meV_per_atom": 40, "magnetic_order": "none"}, "notes_on_the_results": {"notes": ["Part of Si 3p lies far down, among the s bands, which pull its lower mark down to −11.8 eV, and can pull its centre too, which comes out at −5.52 eV, so neither is given as a value.", "The remaining notes are on the crystal's structure and ground state.", "The crystal lies 40 meV per atom above another structure of this formula, one from our own calculations in space group P2_1."]}, "run_times": {"this_property": ["Our DFT code, r²SCAN+rVV10 single point with density of states, 2 runs (28 atoms, 36 k-points, 216-point k-mesh for the density of states): 67 to 81 s each on 16 vCPUs (AMD EPYC).", "Of these, the runs added for the analysis of the shells (methods run: r²SCAN+rVV10) used 22 vCPU-minutes.", "Of these, the runs added for the analysis of the band edges (methods run: r²SCAN+rVV10) used 18 vCPU-minutes.", "A calculation may also rest on runs that weren't added for it."]}}